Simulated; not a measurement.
{"material": "F-43m ZnS(110) on Pmc2₁ AlInN₂(100) [wurtzite (11-20)]", "family": "junctions of semiconductors and insulators", "design": {"substrate": "AlInN2", "film": "ZnS", "fit": 1}, "method": "One abrupt interface between two stoichiometric slabs in vacuum, at 0 K, with the film strained to the substrate. Indices are on the axes of each space group's standard setting. Each crystal was relaxed beforehand in r²SCAN+rVV10 in VASP. The learned potential PET-MAD ranked its faces and endings, and with D3 chose the arrangement, and but for magnetic metals and some other magnets set the film's thinning and inner displacements and each slab's far face, which DFT holds as they are. r²SCAN+rVV10 in our DFT code (PAW, 480 eV, dipole correction) relaxed up to 6 Å on each side of the interface, and the same atoms of each slab alone, for up to three pairs of endings. The values are those of the pair with the highest work of separation less the cost of its two cuts, which is the potential's less what the bare slabs gain in DFT. Band edges are those of the unstrained bulk crystals in HSE06, plus any spin–orbit shift from r²SCAN in VASP, lined up by the atoms' potentials in each slab's middle, and followed to the interface along any field there.", "check_against_measurements": {"summary": "The valence offsets were compared with published measurements on 103 pairs, whatever face was measured, and the conduction offsets on 40, many of them derived from measured gaps. They were 0.91 and 0.93 eV off (root mean square). Half of the valence offsets were within 0.38 eV, but 19 missed by over 1 eV, and the worst by 3.9 eV. Sorted afterwards, those with a face that is said to be made neutral by a partly filled plane, or with a warning of a field, did no better than predicting no change, and those with a gap of over 6 eV were about 1.2 eV off. The work and the dipole are unchecked. About a fifth of the library was added after this comparison: most of its magnets, ordered alloys and semimetals, every crystal of over 24 atoms, and those with Pr, Nd or a noble gas.", "properties": {"valence offset": {"bar": "missed, with a mean error in a change of 0.92 eV, against a bar of 0.35 and 1.76 for predicting no change", "least_change_taken_as_resolved": "0.95 eV"}, "conduction offset": {"bar": "missed, with a mean error in a change of 0.70 eV, against a bar of 0.35 and 1.42 for predicting no change", "least_change_taken_as_resolved": "0.95 eV"}}}, "known_limit": "Our DFT code often warns that a k-mesh, which is shifted off Γ, lacks the crystal's symmetry. For 107 bulk crystals with that warning, the HSE06 gaps were within 0.1 eV of VASP's. Its effect on the slabs is untested.", "warnings": ["Under this face, AlInN₂'s ordered cell has planes with unlike shares of In and Al, where a random alloy's are alike. So its bare levels and the values belong to this ordering and ending, and needn't be the alloy's.", "AlInN₂ is a small ordered cell, which stands for a crystal whose mixed atoms are usually disordered. Its gap and band edges may differ from a random one's by a few tenths of an eV.", "Nothing tests how far the two crystals would react in time, or whether this interface could be grown. Other faces, endings or oxygen contents can give very different values."], "caution": "Some of these results are doubtful; see the notes after them.", "substrate": {"formula": "AlInN2", "space_group": "Pmc2_1", "lattice_lengths_A": [3.288, 5.762, 5.368], "face": "(100)", "cells_in_the_ending": 1, "outer_planes_before_relaxing": "In₂N₂, Al₂N₂ at 1.6 Å", "on_the_relaxed_bare_face": "each element's outermost atom lies at a depth of 0.0 Å for N, 0.0 Å for In and 1.6 Å for Al", "hse06_gap_eV": 2.51, "r2scan_rvv10_gap_without_spin_orbit_coupling_eV": 1.75, "spin_orbit_coupling_included": true, "bare_ionisation_energy_eV": 5.72, "bare_electron_affinity_eV": 3.2}, "film": {"formula": "ZnS", "space_group": "F-43m", "lattice_lengths_A": [5.37, 5.37, 5.37], "face": "(110)", "cells_in_the_ending": 1, "outer_planes_before_relaxing": "ZnS, ZnS at 1.9 Å", "on_the_relaxed_bare_face": "each element's outermost atom lies at a depth of 0.0 Å for S and 0.6 Å for Zn", "note": "The lattice lengths are the unstrained crystal's, and the bare levels the strained film's.", "hse06_gap_eV": 3.4, "r2scan_rvv10_gap_without_spin_orbit_coupling_eV": 2.7, "spin_orbit_coupling_included": true, "bare_ionisation_energy_eV": 6.77, "bare_electron_affinity_eV": 3.37}, "fit": "3 cells of ZnS(110) on 2 of AlInN₂(100), with [001] along [001], in 61.9 Å² and 156 atoms; the film is strained by +1.2% and +0.0% in the plane and −0.2% along its normal", "values": {"valence_offset_eV": 0.1, "conduction_offset_eV": 0.99, "work_of_separation_J_per_m2": 0.91, "shortest_distance_across_A": 1.96, "interface_dipole_eV": 1.16, "alignment": "between types I and II, as the two valence edges are nearly level"}, "standard_errors": {}, "definitions": {"valence_offset_eV": "The film's valence edge less the substrate's.", "conduction_offset_eV": "The film's conduction edge less the substrate's.", "work_of_separation_J_per_m2": "The energy to part the interface into two relaxed slabs, with the film still strained.", "shortest_distance_across_A": "The shortest distance between an atom of the substrate and one of the film.", "interface_dipole_eV": "How far joining raises the film's levels against the substrate's, from where a common vacuum level puts them."}, "search": ["the learned potential PET-MAD, with D3's dispersion, relaxed 32 placings of 2 pairs of endings, and has a work of separation of 0.88 J/m² for this one", "AlInN₂ ends, before relaxing and in one cell of its face, in In₂N₂, Al₂N₂ at 1.6 Å", "ZnS ends, before relaxing and in one cell of its face, in ZnS, ZnS at 1.9 Å", "AlInN₂'s indices are on its ordered cell's axes, and its (100) is the (11-20) face of its parent wurtzite"], "other_endings": ["in the same DFT with AlInN₂ ending in Al₂N₂, In₂N₂ at 1.6 Å, which ranks 0.15 J/m² behind: valence offset +0.40 eV, conduction offset +1.29 eV, dipole +0.38 eV and work of separation 0.75 J/m², with a bare ionisation energy of 6.79 eV for AlInN₂ and Zn–N nearest across (its joined cell's furthest atom, of Zn, moved 2.19 Å; less sure, for a rearranged joined cell)"], "bonding": "shortest distance across 1.96 Å (Zn–N, the film's atom first); contacts within 1.17 times their covalent radii and 0.7 Å of both atoms' shortest: Zn–N 4.8 per nm² at 1.96–2.07 Å, S–In 4.8 per nm² at 2.55–2.57 Å", "structure": {"cell_A": [[5.368, 0.0, 0.0], [0.0, 11.524, 0.0], [0.0, 0.0, 50.4]], "symbols": "Al Al N N In In N N Al Al N N In In N N Al Al N N In In N N Al Al N N In In N N Al Al N N In In N N Al Al N N In In N N Al Al N N In In N N Al Al N N In In N N Al Al N N In In N N Al Al N N In In N N Al Al N N In In N N Al Al N N In In N N Zn S Zn S Zn S Zn S Zn S Zn S Zn S Zn S Zn S Zn S Zn S Zn S Zn S Zn S Zn S Zn S Zn S Zn S Zn S Zn S Zn S Zn S Zn S Zn S Zn S Zn S Zn S Zn S Zn S Zn S", "substrate_atoms": 96, "positions_from_the_learned_potential_A": [[2.76, 3.59, 6.87], [0.07, 2.18, 6.87], [4.51, 3.67, 6.56], [1.82, 2.1, 6.56], [5.34, 4.79, 8.14], [2.66, 0.98, 8.14], [2.15, 4.67, 8.27], [4.83, 1.09, 8.27], [2.7, 3.79, 9.9], [0.02, 1.97, 9.9], [4.59, 3.68, 9.85], [1.9, 2.08, 9.85], [0.0, 4.75, 11.51], [2.69, 1.01, 11.51], [2.19, 4.67, 11.51], [4.87, 1.09, 11.51], [2.7, 3.81, 13.16], [0.01, 1.96, 13.16], [4.57, 3.65, 13.16], [1.89, 2.11, 13.16], [0.0, 4.75, 14.8], [2.69, 1.01, 14.8], [2.19, 4.67, 14.8], [4.87, 1.09, 14.8], [2.7, 3.81, 16.45], [0.01, 1.96, 16.45], [4.57, 3.65, 16.45], [1.89, 2.11, 16.45], [0.0, 4.75, 18.09], [2.69, 1.01, 18.09], [2.19, 4.67, 18.09], [4.87, 1.09, 18.09], [2.7, 3.81, 19.73], [0.01, 1.96, 19.73], [4.57, 3.65, 19.73], [1.89, 2.11, 19.73], [5.34, 4.74, 21.4], [2.69, 0.95, 21.34], [2.16, 4.68, 21.4], [4.85, 1.05, 21.27], [2.65, 3.72, 22.99], [0.0, 1.87, 22.91], [4.53, 3.58, 23.03], [1.87, 2.06, 22.97], [5.28, 4.54, 24.75], [2.8, 0.98, 24.54], [2.04, 4.45, 24.7], [4.85, 0.89, 24.32], [2.76, 9.35, 6.87], [0.07, 7.94, 6.87], [4.51, 9.43, 6.56], [1.82, 7.86, 6.56], [5.34, 10.55, 8.14], [2.66, 6.74, 8.14], [2.15, 10.43, 8.27], [4.83, 6.86, 8.27], [2.7, 9.56, 9.9], [0.02, 7.73, 9.9], [4.59, 9.44, 9.85], [1.9, 7.85, 9.85], [0.0, 10.51, 11.51], [2.69, 6.78, 11.51], [2.19, 10.43, 11.51], [4.87, 6.86, 11.51], [2.7, 9.57, 13.16], [0.01, 7.72, 13.16], [4.57, 9.41, 13.16], [1.89, 7.87, 13.16], [0.0, 10.51, 14.8], [2.69, 6.78, 14.8], [2.19, 10.43, 14.8], [4.87, 6.86, 14.8], [2.7, 9.57, 16.45], [0.01, 7.72, 16.45], [4.57, 9.41, 16.45], [1.89, 7.87, 16.45], [0.0, 10.51, 18.09], [2.69, 6.78, 18.09], [2.19, 10.43, 18.09], [4.87, 6.86, 18.09], [2.7, 9.57, 19.73], [0.01, 7.72, 19.73], [4.57, 9.41, 19.73], [1.89, 7.87, 19.73], [5.34, 10.49, 21.43], [2.68, 6.78, 21.36], [2.17, 10.37, 21.42], [4.86, 6.83, 21.34], [2.68, 9.53, 23.12], [5.35, 7.67, 22.97], [4.55, 9.34, 23.07], [1.87, 7.81, 23.12], [5.36, 10.48, 24.7], [2.67, 6.48, 24.54], [2.11, 10.45, 24.69], [4.81, 6.65, 24.43], [0.27, 5.29, 43.29], [1.31, 7.21, 43.84], [2.57, 3.37, 41.91], [3.9, 5.29, 41.82], [5.27, 5.28, 39.92], [1.24, 3.36, 39.96], [2.58, 7.2, 38.05], [3.91, 5.28, 38.05], [5.26, 5.28, 36.15], [1.22, 7.2, 36.15], [2.58, 3.36, 34.26], [3.91, 5.28, 34.26], [5.26, 5.28, 32.37], [1.22, 3.36, 32.36], [2.57, 3.3, 30.44], [3.84, 5.27, 30.55], [0.03, 5.31, 28.9], [1.18, 3.38, 28.57], [2.42, 3.6, 26.54], [4.14, 5.11, 26.97], [0.27, 9.13, 43.29], [1.31, 11.05, 43.84], [2.57, 7.21, 41.91], [3.9, 9.13, 41.82], [5.27, 9.12, 39.92], [1.24, 7.2, 39.96], [2.58, 11.04, 38.05], [3.91, 9.12, 38.05], [5.26, 9.12, 36.15], [1.22, 11.04, 36.15], [2.58, 7.2, 34.26], [3.91, 9.12, 34.26], [5.26, 9.12, 32.37], [1.22, 7.2, 32.36], [2.55, 7.2, 30.42], [3.85, 9.12, 30.52], [0.01, 9.1, 28.83], [1.29, 7.2, 28.43], [4.9, 7.21, 26.29], [4.32, 9.31, 26.76], [0.27, 1.45, 43.29], [1.31, 3.37, 43.84], [2.57, 11.05, 41.91], [3.9, 1.45, 41.82], [5.27, 1.44, 39.92], [1.24, 11.04, 39.96], [2.58, 3.36, 38.05], [3.91, 1.43, 38.05], [5.26, 1.43, 36.15], [1.22, 3.36, 36.15], [2.58, 11.04, 34.26], [3.91, 1.43, 34.26], [5.26, 1.43, 32.37], [1.22, 11.04, 32.36], [2.59, 11.1, 30.46], [3.96, 1.44, 30.45], [5.19, 1.47, 28.42], [1.2, 11.04, 28.58], [2.41, 10.6, 26.66], [3.32, 1.48, 26.99]], "relaxed_positions_A": [[2.76, 3.59, 6.87], [0.07, 2.18, 6.87], [4.51, 3.67, 6.56], [1.82, 2.1, 6.56], [5.34, 4.79, 8.14], [2.66, 0.98, 8.14], [2.15, 4.67, 8.27], [4.83, 1.09, 8.27], [2.7, 3.79, 9.9], [0.02, 1.97, 9.9], [4.59, 3.68, 9.85], [1.9, 2.08, 9.85], [0.0, 4.75, 11.51], [2.69, 1.01, 11.51], [2.19, 4.67, 11.51], [4.87, 1.09, 11.51], [2.7, 3.81, 13.16], [0.01, 1.96, 13.16], [4.57, 3.65, 13.16], [1.89, 2.11, 13.16], [0.0, 4.75, 14.8], [2.69, 1.01, 14.8], [2.19, 4.67, 14.8], [4.87, 1.09, 14.8], [2.7, 3.81, 16.45], [0.01, 1.96, 16.45], [4.57, 3.65, 16.45], [1.89, 2.11, 16.45], [0.0, 4.75, 18.09], [2.69, 1.01, 18.09], [2.19, 4.67, 18.09], [4.87, 1.09, 18.09], [2.7, 3.81, 19.73], [0.01, 1.96, 19.73], [4.57, 3.65, 19.73], [1.89, 2.11, 19.73], [5.35, 4.73, 21.42], [2.69, 0.95, 21.35], [2.17, 4.67, 21.4], [4.85, 1.05, 21.26], [2.65, 3.72, 23.0], [-0.0, 1.86, 22.92], [4.52, 3.58, 23.04], [1.86, 2.06, 22.98], [5.28, 4.54, 24.76], [2.79, 0.99, 24.56], [2.04, 4.46, 24.7], [4.83, 0.86, 24.29], [2.76, 9.35, 6.87], [0.07, 7.94, 6.87], [4.51, 9.43, 6.56], [1.82, 7.86, 6.56], [5.34, 10.55, 8.14], [2.66, 6.74, 8.14], [2.15, 10.43, 8.27], [4.83, 6.86, 8.27], [2.7, 9.56, 9.9], [0.02, 7.73, 9.9], [4.59, 9.44, 9.85], [1.9, 7.85, 9.85], [0.0, 10.51, 11.51], [2.69, 6.78, 11.51], [2.19, 10.43, 11.51], [4.87, 6.86, 11.51], [2.7, 9.57, 13.16], [0.01, 7.72, 13.16], [4.57, 9.41, 13.16], [1.89, 7.87, 13.16], [0.0, 10.51, 14.8], [2.69, 6.78, 14.8], [2.19, 10.43, 14.8], [4.87, 6.86, 14.8], [2.7, 9.57, 16.45], [0.01, 7.72, 16.45], [4.57, 9.41, 16.45], [1.89, 7.87, 16.45], [0.0, 10.51, 18.09], [2.69, 6.78, 18.09], [2.19, 10.43, 18.09], [4.87, 6.86, 18.09], [2.7, 9.57, 19.73], [0.01, 7.72, 19.73], [4.57, 9.41, 19.73], [1.89, 7.87, 19.73], [5.34, 10.48, 21.44], [2.68, 6.78, 21.38], [2.17, 10.37, 21.42], [4.86, 6.83, 21.33], [2.68, 9.54, 23.12], [5.35, 7.67, 22.98], [4.54, 9.33, 23.07], [1.87, 7.81, 23.12], [5.34, 10.46, 24.72], [2.66, 6.5, 24.57], [2.1, 10.45, 24.69], [4.8, 6.64, 24.43], [0.28, 5.3, 43.3], [1.31, 7.22, 43.85], [2.58, 3.37, 41.93], [3.91, 5.3, 41.83], [5.28, 5.29, 39.93], [1.24, 3.37, 39.97], [2.58, 7.2, 38.06], [3.91, 5.28, 38.06], [5.27, 5.28, 36.17], [1.23, 7.2, 36.17], [2.58, 3.36, 34.27], [3.91, 5.28, 34.27], [5.27, 5.28, 32.38], [1.23, 3.36, 32.38], [2.58, 3.3, 30.45], [3.84, 5.28, 30.56], [0.04, 5.31, 28.91], [1.2, 3.38, 28.58], [2.44, 3.62, 26.55], [4.14, 5.12, 26.98], [0.28, 9.14, 43.3], [1.31, 11.06, 43.85], [2.58, 7.22, 41.93], [3.91, 9.14, 41.83], [5.28, 9.13, 39.93], [1.24, 7.21, 39.97], [2.58, 11.05, 38.06], [3.91, 9.12, 38.06], [5.27, 9.12, 36.17], [1.23, 11.05, 36.17], [2.58, 7.2, 34.27], [3.91, 9.12, 34.27], [5.27, 9.12, 32.38], [1.23, 7.2, 32.38], [2.55, 7.21, 30.44], [3.86, 9.13, 30.53], [0.02, 9.1, 28.84], [1.29, 7.2, 28.43], [4.92, 7.21, 26.3], [4.31, 9.31, 26.78], [0.28, 1.46, 43.3], [1.31, 3.38, 43.85], [2.58, 11.06, 41.93], [3.91, 1.45, 41.83], [5.28, 1.45, 39.93], [1.24, 11.05, 39.97], [2.58, 3.36, 38.06], [3.91, 1.44, 38.06], [5.27, 1.44, 36.17], [1.23, 3.36, 36.17], [2.58, 11.05, 34.27], [3.91, 1.44, 34.27], [5.27, 1.44, 32.38], [1.23, 11.05, 32.38], [2.59, 11.1, 30.47], [3.96, 1.44, 30.46], [5.19, 1.47, 28.43], [1.21, 11.04, 28.59], [2.4, 10.59, 26.66], [3.31, 1.49, 27.0]], "largest_force_eV_per_A": 0.074}, "notes_on_the_results": {"warnings": ["The joined cell has rearranged, moving an atom of Zn in ZnS by 2.4 Å, and another search could end elsewhere."]}, "run_times": ["structure search with the learned potential PET-MAD and D3 (156 atoms): 362 s on 16 vCPUs (AMD EPYC).", "r²SCAN+rVV10 potentials and edges of a bulk crystal in our DFT code, 2 runs (2 to 8 atoms): 4 to 5 s each on 16 vCPUs (AMD EPYC).", "HSE06 band edges of a bulk crystal in our DFT code, 2 runs (2 to 8 atoms): 9 s each on 16 vCPUs (AMD EPYC, Intel Xeon).", "r²SCAN+rVV10 relaxation of a slab in our DFT code, 5 runs (60 to 156 atoms): 27 to 609 s each on 16 vCPUs (AMD EPYC, Intel Xeon).", "r²SCAN+rVV10 single point of a slab in our DFT code, 5 runs (60 to 156 atoms): 25 to 196 s each on 16 vCPUs (AMD EPYC, Intel Xeon)."]}